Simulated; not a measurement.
{"series": "NH₂ replaced by X (2.2 per nm², or 1/3 for each (1×1) cell of the unreconstructed face), on AlN(10-10), with one NH₂ on each top Al and one H on each top N", "what_changes": "the halogen X", "about": "These values are gathered from the members' own records, and the series may have further members that aren't given here. A pair of members is compared in the methods that have both. The methods disagree on it if two put it in opposite orders, each by more than any stated margin, and it's otherwise too close to tell if one is within that margin. Signs are counted likewise. A percentage is null where the mean size is within the margin. Agreement between methods doesn't show that they're right.", "quantities": [{"quantity": "the mean energy of NH₂(surface) + HX(g) → X(surface) + NH₃(g), in eV", "methods_and_checks": ["r²SCAN+rVV10, on the lowest structures that a search on learned potentials and DFT's relaxations found. A mean or a change counts from the starting surface. RPBE, rev-vdW-DF2 and HSE06 are single points on the r²SCAN+rVV10 structures and lattice, and of those only rev-vdW-DF2 has dispersion. The cell keeps the untreated lattice, so a modified layer can be strained. Energies have no zero-point, thermal or spin–orbit terms, and none is a barrier. These values haven't been checked against measurements."], "members": [{"member": "F", "note": "The added atoms lie on the surface, and break none of its back bonds.", "r²SCAN+rVV10": -1.45, "RPBE": -1.56, "rev-vdW-DF2": -1.38, "HSE06": -1.48}, {"member": "Cl", "note": "The added atoms lie on the surface, and break none of its back bonds.", "r²SCAN+rVV10": -1.04, "RPBE": -0.98, "rev-vdW-DF2": -0.98, "HSE06": -1.04}, {"member": "Br", "note": "The added atoms lie on the surface, and break none of its back bonds.", "r²SCAN+rVV10": -0.94, "RPBE": -0.83, "rev-vdW-DF2": -0.88, "HSE06": -0.93}], "agreement": {"margin": 0.03, "all methods": {"on_each_member's_sign": {"agree": 3, "disagree": 0}, "on_each_pair's_order": {"agree": 3, "disagree": 0}}, "RPBE against r²SCAN+rVV10": {"on_each_member's_sign": {"agree": 3, "disagree": 0}, "on_each_pair's_order": {"agree": 3, "disagree": 0}, "mean_difference": 0.02, "mean_absolute_difference_as_percent_of_the_mean_size": 8.2, "mean_absolute_difference_in_changes_between_members_as_percent_of_their_mean_size": 43.1}, "rev-vdW-DF2 against r²SCAN+rVV10": {"on_each_member's_sign": {"agree": 3, "disagree": 0}, "on_each_pair's_order": {"agree": 3, "disagree": 0}, "mean_difference": 0.0633, "mean_absolute_difference_as_percent_of_the_mean_size": 5.5, "mean_absolute_difference_in_changes_between_members_as_percent_of_their_mean_size": 2.0}, "HSE06 against r²SCAN+rVV10": {"on_each_member's_sign": {"agree": 3, "disagree": 0}, "on_each_pair's_order": {"agree": 3, "disagree": 0}, "mean_difference": -0.00667, "mean_absolute_difference_as_percent_of_the_mean_size": 1.2, "mean_absolute_difference_in_changes_between_members_as_percent_of_their_mean_size": 7.8}}}, {"quantity": "the rise of the vacuum level over the slab's inside, in eV", "methods_and_checks": ["r²SCAN+rVV10, on the lowest structures that a search on learned potentials and DFT's relaxations found. A mean or a change counts from the starting surface. RPBE, rev-vdW-DF2 and HSE06 are single points on the r²SCAN+rVV10 structures and lattice, and of those only rev-vdW-DF2 has dispersion. The cell keeps the untreated lattice, so a modified layer can be strained. Energies have no zero-point, thermal or spin–orbit terms, and none is a barrier. These values haven't been checked against measurements."], "members": [{"member": "F", "r²SCAN+rVV10": 0.6, "RPBE": 0.58, "rev-vdW-DF2": 0.58, "HSE06": 0.62}, {"member": "Cl", "r²SCAN+rVV10": 0.88, "RPBE": 0.85, "rev-vdW-DF2": 0.85, "HSE06": 0.9}, {"member": "Br", "r²SCAN+rVV10": 0.96, "RPBE": 0.92, "rev-vdW-DF2": 0.91, "HSE06": 0.97}], "agreement": {"margin": 0.03, "all methods": {"on_each_member's_sign": {"agree": 3, "disagree": 0}, "on_each_pair's_order": {"agree": 3, "disagree": 0}}, "RPBE against r²SCAN+rVV10": {"on_each_member's_sign": {"agree": 3, "disagree": 0}, "on_each_pair's_order": {"agree": 3, "disagree": 0}, "mean_difference": -0.03, "mean_absolute_difference_as_percent_of_the_mean_size": 3.7, "mean_absolute_difference_in_changes_between_members_as_percent_of_their_mean_size": 5.6}, "rev-vdW-DF2 against r²SCAN+rVV10": {"on_each_member's_sign": {"agree": 3, "disagree": 0}, "on_each_pair's_order": {"agree": 3, "disagree": 0}, "mean_difference": -0.0333, "mean_absolute_difference_as_percent_of_the_mean_size": 4.1, "mean_absolute_difference_in_changes_between_members_as_percent_of_their_mean_size": 8.3}, "HSE06 against r²SCAN+rVV10": {"on_each_member's_sign": {"agree": 3, "disagree": 0}, "on_each_pair's_order": {"agree": 3, "disagree": 0}, "mean_difference": 0.0167, "mean_absolute_difference_as_percent_of_the_mean_size": 2.0, "mean_absolute_difference_in_changes_between_members_as_percent_of_their_mean_size": 2.8}}}]}